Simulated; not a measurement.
{"material": "Pmc2₁ ScAlN₂(100) [wurtzite (11-20)] on P6₃/mmc MoSe₂(0001)", "family": "junctions of semiconductors and insulators", "design": {"substrate": "MoSe2", "film": "ScAlN2", "fit": 1}, "method": "One abrupt interface between two stoichiometric slabs in vacuum, at 0 K, with the film strained to the substrate. Indices are on the axes of each space group's standard setting. Each crystal was relaxed beforehand in r²SCAN+rVV10 in VASP. The learned potential PET-MAD ranked its faces and endings, and with D3 chose the arrangement, and but for magnetic metals and some other magnets set the film's thinning and inner displacements and each slab's far face, which DFT holds as they are. r²SCAN+rVV10 in our DFT code (PAW, 480 eV, dipole correction) relaxed up to 6 Å on each side of the interface, and the same atoms of each slab alone, for up to three pairs of endings. The values are those of the pair with the highest work of separation less the cost of its two cuts, which is the potential's less what the bare slabs gain in DFT. Band edges are those of the unstrained bulk crystals in HSE06, plus any spin–orbit shift from r²SCAN in VASP, lined up by the atoms' potentials in each slab's middle, and followed to the interface along any field there.", "check_against_measurements": {"summary": "The valence offsets were compared with published measurements on 103 pairs, whatever face was measured, and the conduction offsets on 40, many of them derived from measured gaps. They were 0.91 and 0.93 eV off (root mean square). Half of the valence offsets were within 0.38 eV, but 19 missed by over 1 eV, and the worst by 3.9 eV. Sorted afterwards, those with a face that is said to be made neutral by a partly filled plane, or with a warning of a field, did no better than predicting no change, and those with a gap of over 6 eV were about 1.2 eV off. The work and the dipole are unchecked. About a fifth of the library was added after this comparison: most of its magnets, ordered alloys and semimetals, every crystal of over 24 atoms, and those with Pr, Nd or a noble gas.", "properties": {"valence offset": {"bar": "missed, with a mean error in a change of 0.92 eV, against a bar of 0.35 and 1.76 for predicting no change", "least_change_taken_as_resolved": "0.95 eV"}, "conduction offset": {"bar": "missed, with a mean error in a change of 0.70 eV, against a bar of 0.35 and 1.42 for predicting no change", "least_change_taken_as_resolved": "0.95 eV"}}}, "warnings": ["Under this face, ScAlN₂'s ordered cell has planes with unlike shares of Sc and Al, where a random alloy's are alike. So its bare levels and the values belong to this ordering and ending, and needn't be the alloy's.", "ScAlN₂ is a small ordered cell, which stands for a crystal whose mixed atoms are usually disordered. Its gap and band edges may differ from a random one's by a few tenths of an eV.", "Nothing tests how far the two crystals would react in time, or whether this interface could be grown. Other faces, endings or oxygen contents can give very different values."], "caution": "Some of these results are doubtful; see the notes after them.", "substrate": {"formula": "MoSe2", "space_group": "P6_3/mmc", "lattice_lengths_A": [3.31, 3.31, 13.126], "face": "(0001)", "cells_in_the_ending": 1, "outer_planes_before_relaxing": "Se, Mo at 1.7 Å", "on_the_relaxed_bare_face": "each element's outermost atom lies at a depth of 0.0 Å for Se and 1.7 Å for Mo", "hse06_gap_eV": 1.4, "r2scan_rvv10_gap_without_spin_orbit_coupling_eV": 1.0, "spin_orbit_coupling_included": true, "bare_ionisation_energy_eV": 5.4, "bare_electron_affinity_eV": 4.0}, "film": {"formula": "ScAlN2", "space_group": "Pmc2_1", "lattice_lengths_A": [3.322, 5.916, 4.934], "face": "(100)", "cells_in_the_ending": 1, "outer_planes_before_relaxing": "Sc₂N₂, Al₂N₂ at 1.7 Å", "on_the_relaxed_bare_face": "each element's outermost atom lies at a depth of 0.0 Å for Sc, 0.1 Å for N and 1.7 Å for Al", "note": "The lattice lengths are the unstrained crystal's, and the bare levels the strained film's.", "hse06_gap_eV": 4.21, "r2scan_rvv10_gap_without_spin_orbit_coupling_eV": 3.37, "spin_orbit_coupling_included": false, "bare_ionisation_energy_eV": 3.9, "bare_electron_affinity_eV": -0.31}, "fit": "2 cells of ScAlN₂(100) on 6 of MoSe₂(0001), with [010] along [1-100], in 56.9 Å² and 168 atoms; the film is strained by +0.6% and −3.1% in the plane and +1.5% along its normal", "values": {"valence_offset_eV": 0.66, "conduction_offset_eV": 3.47, "work_of_separation_J_per_m2": 0.55, "shortest_distance_across_A": 3.02, "interface_dipole_eV": -0.83, "alignment": "staggered (type II), with the lower conduction edge in MoSe₂ and the higher valence edge in ScAlN₂"}, "standard_errors": {}, "definitions": {"valence_offset_eV": "The film's valence edge less the substrate's.", "conduction_offset_eV": "The film's conduction edge less the substrate's.", "work_of_separation_J_per_m2": "The energy to part the interface into two relaxed slabs, with the film still strained.", "shortest_distance_across_A": "The shortest distance between an atom of the substrate and one of the film.", "interface_dipole_eV": "How far joining raises the film's levels against the substrate's, from where a common vacuum level puts them."}, "search": ["the learned potential PET-MAD, with D3's dispersion, relaxed 32 placings of 2 pairs of endings, and has a work of separation of 0.74 J/m² for this one", "MoSe₂ ends, before relaxing and in one cell of its face, in Se, Mo at 1.7 Å", "ScAlN₂ ends, before relaxing and in one cell of its face, in Sc₂N₂, Al₂N₂ at 1.7 Å", "ScAlN₂'s indices are on its ordered cell's axes, and its (100) is the (11-20) face of its parent wurtzite"], "other_endings": ["in the same DFT with ScAlN₂ ending in Al₂N₂, Sc₂N₂ at 1.7 Å, which ranks 0.19 J/m² behind: valence offset −1.14 eV, conduction offset +1.67 eV, dipole +0.29 eV and work of separation 0.36 J/m², with a bare ionisation energy of 6.83 eV for ScAlN₂ and N–Se nearest across (its joined cell's furthest atom, of Al, moved 0.36 Å)"], "bonding": "shortest distance across 3.02 Å (Sc–Se, the film's atom first); contacts within 1.17 times their covalent radii and 0.7 Å of both atoms' shortest: Sc–Se 7.0 per nm² at 3.02–3.28 Å", "structure": {"cell_A": [[0.0, 5.733, 0.0], [-9.93, 0.0, 0.0], [0.0, 0.0, 57.6]], "symbols": "Se Mo Se Se Mo Se Se Mo Se Se Mo Se Se Mo Se Se Mo Se Se Mo Se Se Mo Se Se Mo Se Se Mo Se Se Mo Se Se Mo Se Se Mo Se Se Mo Se Se Mo Se Se Mo Se Se Mo Se Se Mo Se Se Mo Se Se Mo Se Se Mo Se Se Mo Se Se Mo Se Se Mo Se Al Al N N Sc Sc N N Al Al N N Sc Sc N N Al Al N N Sc Sc N N Al Al N N Sc Sc N N Al Al N N Sc Sc N N Al Al N N Sc Sc N N Al Al N N Sc Sc N N Al Al N N Sc Sc N N Al Al N N Sc Sc N N Al Al N N Sc Sc N N Al Al N N Sc Sc N N Al Al N N Sc Sc N N", "substrate_atoms": 72, "positions_from_the_learned_potential_A": [[-4.96, 0.96, 6.56], [-6.62, 1.91, 8.21], [-4.96, 0.95, 9.86], [-6.62, 1.91, 13.15], [-4.96, 0.96, 14.81], [-6.62, 1.91, 16.47], [-4.96, 0.96, 19.71], [-6.62, 1.91, 21.37], [-4.96, 0.96, 23.03], [-6.63, 1.9, 26.22], [-4.97, 0.95, 27.89], [-6.62, 1.9, 29.54], [-6.62, 3.82, 6.56], [-8.27, 4.78, 8.21], [-6.62, 3.82, 9.86], [-8.27, 4.78, 13.15], [-6.62, 3.82, 14.81], [-8.27, 4.78, 16.47], [-6.62, 3.82, 19.71], [-8.27, 4.78, 21.37], [-6.62, 3.82, 23.03], [-8.29, 4.78, 26.23], [-6.63, 3.8, 27.88], [-8.26, 4.77, 29.52], [-1.65, 0.96, 6.56], [-3.31, 1.91, 8.21], [-1.65, 0.95, 9.86], [-3.31, 1.91, 13.15], [-1.66, 0.96, 14.81], [-3.31, 1.91, 16.47], [-1.66, 0.96, 19.71], [-3.31, 1.91, 21.37], [-1.66, 0.96, 23.03], [-3.32, 1.9, 26.22], [-1.67, 0.97, 27.88], [-3.33, 1.91, 29.54], [-3.31, 3.82, 6.56], [-4.96, 4.78, 8.21], [-3.31, 3.82, 9.86], [-4.96, 4.78, 13.15], [-3.31, 3.82, 14.81], [-4.96, 4.78, 16.47], [-3.31, 3.82, 19.71], [-4.96, 4.78, 21.37], [-3.31, 3.82, 23.03], [-4.97, 4.77, 26.23], [-3.32, 3.81, 27.88], [-4.98, 4.75, 29.51], [-8.27, 0.96, 6.56], [-9.93, 1.91, 8.21], [-8.27, 0.95, 9.86], [0.0, 1.91, 13.15], [-8.27, 0.96, 14.81], [0.0, 1.91, 16.47], [-8.27, 0.96, 19.71], [0.0, 1.91, 21.37], [-8.27, 0.96, 23.03], [-0.01, 1.92, 26.23], [-8.28, 0.96, 27.89], [-0.01, 1.92, 29.54], [-9.93, 3.82, 6.56], [-1.65, 4.78, 8.21], [-9.93, 3.82, 9.86], [-1.66, 4.78, 13.15], [0.0, 3.82, 14.81], [-1.66, 4.78, 16.47], [0.0, 3.82, 19.71], [-1.66, 4.78, 21.37], [0.0, 3.82, 23.03], [-1.66, 4.78, 26.23], [-0.01, 3.83, 27.89], [-1.68, 4.79, 29.51], [-2.67, 2.61, 50.73], [-0.19, 1.16, 50.74], [-4.42, 2.76, 51.04], [-1.93, 1.01, 51.04], [-4.99, 3.77, 49.38], [-2.5, 0.0, 49.38], [-2.15, 3.67, 49.3], [-4.64, 0.1, 49.3], [-2.59, 2.8, 47.63], [-0.11, 0.97, 47.63], [-4.46, 2.73, 47.68], [-1.98, 1.05, 47.68], [-4.99, 3.73, 45.97], [-2.51, 0.04, 45.97], [-2.19, 3.69, 45.97], [-4.67, 0.08, 45.97], [-2.59, 2.82, 44.29], [-0.11, 0.96, 44.29], [-4.46, 2.71, 44.29], [-1.98, 1.07, 44.29], [-4.99, 3.73, 42.6], [-2.51, 0.04, 42.6], [-2.19, 3.69, 42.6], [-4.67, 0.08, 42.6], [-2.59, 2.82, 40.92], [-0.11, 0.96, 40.92], [-4.46, 2.71, 40.92], [-1.98, 1.07, 40.92], [-4.99, 3.73, 39.23], [-2.51, 0.04, 39.23], [-2.19, 3.69, 39.23], [-4.67, 0.08, 39.23], [-2.59, 2.82, 37.55], [-0.11, 0.96, 37.55], [-4.46, 2.71, 37.55], [-1.98, 1.07, 37.55], [-4.99, 3.73, 35.85], [-2.51, 0.03, 35.85], [-2.16, 3.69, 35.91], [-4.67, 0.08, 35.9], [-2.56, 2.83, 34.22], [-0.07, 0.93, 34.21], [-4.43, 2.71, 34.17], [-1.94, 1.07, 34.18], [-4.91, 3.78, 32.47], [-2.42, 0.03, 32.48], [-2.09, 3.78, 32.68], [-4.48, 5.72, 32.69], [-7.63, 2.61, 50.73], [-5.15, 1.16, 50.74], [-9.38, 2.76, 51.04], [-6.9, 1.01, 51.04], [-0.02, 3.77, 49.38], [-7.47, 0.0, 49.38], [-7.12, 3.67, 49.3], [-9.6, 0.1, 49.3], [-7.56, 2.8, 47.63], [-5.07, 0.97, 47.63], [-9.43, 2.73, 47.68], [-6.95, 1.05, 47.68], [-0.03, 3.73, 45.97], [-7.47, 0.04, 45.97], [-7.15, 3.69, 45.97], [-9.63, 0.08, 45.97], [-7.56, 2.82, 44.29], [-5.07, 0.96, 44.29], [-9.42, 2.71, 44.29], [-6.94, 1.07, 44.29], [-0.03, 3.73, 42.6], [-7.47, 0.04, 42.6], [-7.15, 3.69, 42.6], [-9.63, 0.08, 42.6], [-7.56, 2.82, 40.92], [-5.07, 0.96, 40.92], [-9.42, 2.71, 40.92], [-6.94, 1.07, 40.92], [-0.03, 3.73, 39.23], [-7.47, 0.04, 39.23], [-7.15, 3.69, 39.23], [-9.63, 0.08, 39.23], [-7.56, 2.82, 37.55], [-5.07, 0.96, 37.55], [-9.42, 2.71, 37.55], [-6.94, 1.07, 37.55], [-9.92, 3.73, 35.84], [-7.45, 0.05, 35.84], [-7.15, 3.69, 35.9], [-9.6, 0.08, 35.91], [-7.5, 2.85, 34.18], [-5.03, 0.94, 34.19], [-9.39, 2.7, 34.13], [-6.92, 1.07, 34.13], [-0.04, 3.71, 32.44], [-7.5, 0.02, 32.45], [-6.99, 3.85, 32.69], [-9.58, 5.66, 32.68]], "relaxed_positions_A": [[-4.96, 0.96, 6.56], [-6.62, 1.91, 8.21], [-4.96, 0.95, 9.86], [-6.62, 1.91, 13.15], [-4.96, 0.96, 14.81], [-6.62, 1.91, 16.47], [-4.96, 0.96, 19.71], [-6.62, 1.91, 21.37], [-4.96, 0.96, 23.03], [-6.62, 1.91, 26.29], [-4.97, 0.95, 27.95], [-6.62, 1.91, 29.63], [-6.62, 3.82, 6.56], [-8.27, 4.78, 8.21], [-6.62, 3.82, 9.86], [-8.27, 4.78, 13.15], [-6.62, 3.82, 14.81], [-8.27, 4.78, 16.47], [-6.62, 3.82, 19.71], [-8.27, 4.78, 21.37], [-6.62, 3.82, 23.03], [-8.28, 4.79, 26.29], [-6.62, 3.82, 27.93], [-8.26, 4.79, 29.59], [-1.65, 0.96, 6.56], [-3.31, 1.91, 8.21], [-1.65, 0.95, 9.86], [-3.31, 1.91, 13.15], [-1.66, 0.96, 14.81], [-3.31, 1.91, 16.47], [-1.66, 0.96, 19.71], [-3.31, 1.91, 21.37], [-1.66, 0.96, 23.03], [-3.32, 1.92, 26.29], [-1.66, 0.99, 27.95], [-3.32, 1.92, 29.63], [-3.31, 3.82, 6.56], [-4.96, 4.78, 8.21], [-3.31, 3.82, 9.86], [-4.96, 4.78, 13.15], [-3.31, 3.82, 14.81], [-4.96, 4.78, 16.47], [-3.31, 3.82, 19.71], [-4.96, 4.78, 21.37], [-3.31, 3.82, 23.03], [-4.97, 4.78, 26.29], [-3.32, 3.82, 27.94], [-4.98, 4.77, 29.6], [-8.27, 0.96, 6.56], [-9.93, 1.91, 8.21], [-8.27, 0.95, 9.86], [0.0, 1.91, 13.15], [-8.27, 0.96, 14.81], [0.0, 1.91, 16.47], [-8.27, 0.96, 19.71], [0.0, 1.91, 21.37], [-8.27, 0.96, 23.03], [-0.0, 1.94, 26.3], [-8.28, 0.97, 27.95], [-0.0, 1.94, 29.63], [-9.93, 3.82, 6.56], [-1.65, 4.78, 8.21], [-9.93, 3.82, 9.86], [-1.66, 4.78, 13.15], [0.0, 3.82, 14.81], [-1.66, 4.78, 16.47], [0.0, 3.82, 19.71], [-1.66, 4.78, 21.37], [0.0, 3.82, 23.03], [-1.66, 4.8, 26.3], [-0.0, 3.85, 27.95], [-1.67, 4.81, 29.59], [-2.67, 2.6, 50.68], [-0.19, 1.15, 50.68], [-4.42, 2.75, 50.99], [-1.93, 1.0, 50.98], [-4.99, 3.76, 49.33], [-2.5, -0.01, 49.33], [-2.16, 3.66, 49.24], [-4.64, 0.09, 49.24], [-2.59, 2.79, 47.57], [-0.11, 0.96, 47.57], [-4.47, 2.71, 47.62], [-1.98, 1.04, 47.62], [-4.99, 3.72, 45.92], [-2.51, 0.03, 45.92], [-2.19, 3.68, 45.92], [-4.67, 0.07, 45.92], [-2.59, 2.81, 44.23], [-0.11, 0.94, 44.23], [-4.46, 2.69, 44.23], [-1.98, 1.06, 44.23], [-4.99, 3.72, 42.55], [-2.51, 0.03, 42.55], [-2.19, 3.68, 42.55], [-4.67, 0.07, 42.55], [-2.59, 2.81, 40.86], [-0.11, 0.94, 40.86], [-4.46, 2.69, 40.86], [-1.98, 1.06, 40.86], [-4.99, 3.72, 39.18], [-2.51, 0.03, 39.18], [-2.19, 3.68, 39.18], [-4.67, 0.07, 39.18], [-2.59, 2.81, 37.49], [-0.11, 0.94, 37.49], [-4.46, 2.69, 37.49], [-1.98, 1.06, 37.49], [-4.99, 3.72, 35.81], [-2.5, 0.02, 35.81], [-2.15, 3.68, 35.84], [-4.66, 0.07, 35.84], [-2.56, 2.82, 34.17], [-0.07, 0.92, 34.16], [-4.44, 2.7, 34.11], [-1.95, 1.05, 34.11], [-4.91, 3.76, 32.44], [-2.42, 0.03, 32.43], [-2.09, 3.77, 32.61], [-4.49, 5.72, 32.61], [-7.63, 2.6, 50.68], [-5.15, 1.15, 50.68], [-9.38, 2.75, 50.99], [-6.9, 1.0, 50.98], [-0.02, 3.76, 49.33], [-7.47, -0.01, 49.33], [-7.12, 3.66, 49.24], [-9.6, 0.09, 49.24], [-7.56, 2.79, 47.57], [-5.08, 0.96, 47.57], [-9.43, 2.71, 47.62], [-6.95, 1.04, 47.62], [-0.03, 3.72, 45.92], [-7.47, 0.03, 45.92], [-7.15, 3.68, 45.92], [-9.64, 0.07, 45.92], [-7.56, 2.81, 44.23], [-5.07, 0.94, 44.23], [-9.43, 2.69, 44.23], [-6.94, 1.06, 44.23], [-0.03, 3.72, 42.55], [-7.47, 0.03, 42.55], [-7.15, 3.68, 42.55], [-9.64, 0.07, 42.55], [-7.56, 2.81, 40.86], [-5.07, 0.94, 40.86], [-9.43, 2.69, 40.86], [-6.94, 1.06, 40.86], [-0.03, 3.72, 39.18], [-7.47, 0.03, 39.18], [-7.15, 3.68, 39.18], [-9.64, 0.07, 39.18], [-7.56, 2.81, 37.49], [-5.07, 0.94, 37.49], [-9.43, 2.69, 37.49], [-6.94, 1.06, 37.49], [-9.92, 3.72, 35.79], [-7.44, 0.04, 35.79], [-7.14, 3.68, 35.83], [-9.59, 0.07, 35.84], [-7.52, 2.83, 34.13], [-5.04, 0.93, 34.14], [-9.4, 2.69, 34.07], [-6.92, 1.06, 34.07], [-0.02, 3.69, 32.4], [-7.47, 0.03, 32.41], [-7.0, 3.82, 32.61], [-9.56, 5.67, 32.6]], "largest_force_eV_per_A": 0.041}, "notes_on_the_results": {"warnings": ["The slab of ScAlN₂ carries a field, by which its levels are put 0.16 eV higher at the interface than in its middle. The values are less sure for that."]}, "run_times": ["structure search with the learned potential PET-MAD and D3 (168 atoms): 216 s on 16 vCPUs (AMD EPYC).", "r²SCAN+rVV10 potentials and edges of a bulk crystal in our DFT code, 2 runs (6 to 8 atoms): 4 to 5 s each on 16 vCPUs (AMD EPYC).", "HSE06 band edges of a bulk crystal in our DFT code, 2 runs (6 to 8 atoms): 5 to 9 s each on 16 vCPUs (AMD EPYC).", "r²SCAN+rVV10 relaxation of a slab in our DFT code, 5 runs (72 to 168 atoms): 64 to 922 s each on 16 vCPUs (AMD EPYC).", "r²SCAN+rVV10 single point of a slab in our DFT code, 5 runs (72 to 168 atoms): 24 to 427 s each on 16 vCPUs (AMD EPYC)."]}